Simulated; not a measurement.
{"subject": "Segregation of Ta to the Σ13 (431)[-111] symmetric tilt boundary of Cu (fcc)", "series": ["Guests at the Σ13 (431)[-111] symmetric tilt boundary of Cu (fcc), in which the guest changes", "Ta at the grain boundaries of Cu (fcc), in which the boundary changes", "Ta at the Σ13 (431)[-111] symmetric tilt boundary of fcc metals, in which the host changes"], "method": "Plane-wave PAW r²SCAN, at a cutoff of 450 eV, with no spin–orbit coupling, zero-point energy or entropy. The periodic cell has 204 sites and one guest for every 0.98 nm² of the boundary, 9.8 Å from its images. Its size is fixed, and its second boundary, whose atoms are held, is 12.2 Å away. The learned potential PET-MAD proposed forms at the boundary from 27 starts. r²SCAN relaxed 7 of those forms, mostly the likeliest to be lowest. The perfect crystal, in a cell of 108 sites, was searched likewise. The starts had the guest both on sites and in holes, and an atom that it replaces goes to the perfect crystal. A guest beside a vacancy wasn't tried, and a large one may lie lower there. Relaxations ran to 0.015 eV/Å, looser than the program's default, on 4 k-points with a Gaussian smearing of 0.25 eV. Each energy is a single point on 25 k-points, at a smearing of 0.15 eV, with a search for lower electronic states, extrapolated to no smearing. In those the program solves a few k-points and interpolates to the rest, which isn't its default, and the search's trials take a coarser mesh. The other cells' meshes are about as dense. The other methods are such single points on r²SCAN's lowest structures, scaled to their own volume of Cu: PBEsol (360 eV, lengths × 0.9964) and RPBE (360 eV, lengths × 1.0269). Neighbours are an element's atoms up to 1.25 times as far as its nearest. A segregation energy is a form's energy less that of the guest's lowest form in the perfect crystal, so a negative one means that the boundary binds it. Whether the guest would dissolve or precipitate isn't tested.", "known_errors": "In our tests on 14 cases in metals, twice the area moved the lowest segregation energy by 0.04 eV on average (6% of the mean size, and at most 0.20 eV), and the change in the work of separation by 0.05 eV on average (5% of the mean size, and at most 0.39 eV). Harder searches on other potentials found a form over 0.05 eV lower, in the bulk or at the boundary, in none of 40 random cases, and on the faces in 1 of 40.", "lab_check": "This sort missed its lab check, of segregation energies in metals. Differences between guests' enthalpies in one metal were off by 0.43 eV, or 139% of their measured size. The median of three of our higher-energy boundaries stood for a polycrystal. Ours is the lowest site's energy at 0 K, while a measurement is made hot, and averages over many sites.", "clean_boundary": {"method": "r²SCAN", "crystal": "fcc", "sigma": 13, "disorientation_deg": 27.8, "energy_J_m2": 0.94, "excess_volume_A": 0.28, "work_of_separation_J_m2": 2.81, "roomiest_hole_radius_A": 1.92, "roomiest_hole_radius_in_the_bulk_A": 1.79, "repeat_in_coincidence_cells": 1, "found_by": "A search of 692 trials on interatomic potentials, ranked by the learned PET-MAD, varied the grains' slide, the boundary's number of atoms and its repeat, at the crystal's composition. r²SCAN relaxed the lowest candidates, and this is the lowest of those that ended soundly, or the simplest that ties with it. Another form lies within 3% of its energy."}, "in_the_perfect_crystal": [{"form": "in place of Cu", "r²SCAN": {"site_without_the_guest": {"neighbours": "12 Cu at a mean 2.53 Å", "Voronoi_volume_A3": 11.4}, "guest_to_neighbours_A": {"Cu": [2.59, 2.59, 2.59, 2.59, 2.59, 2.59, 2.59, 2.59, 2.59, 2.59, 2.59, 2.59]}, "guest_Voronoi_volume_A3": 12.3, "largest_move_of_the_host_A": 0.06, "guest_Bader_charge_e": 1.18}}], "at_the_boundary": [{"form": "in place of Cu, on the plane (the roomiest site)", "such_places_per_nm2": 3.07, "r²SCAN": {"site_without_the_guest": {"neighbours": "13 Cu at a mean 2.74 Å", "Voronoi_volume_A3": 13.7}, "guest_to_neighbours_A": {"Cu": [2.57, 2.61, 2.63, 2.64, 2.67, 2.67, 2.68, 2.69, 2.69, 3.07, 3.07, 3.08, 3.09, 3.17, 3.18]}, "guest_Voronoi_volume_A3": 14.4, "largest_move_of_the_host_A": 0.14, "guest_Bader_charge_e": 1.24, "segregation_energy_eV": -0.81}}, {"form": "in place of Cu, on the plane", "such_places_per_nm2": 3.07, "r²SCAN": {"site_without_the_guest": {"neighbours": "13 Cu at a mean 2.66 Å", "Voronoi_volume_A3": 12.8}, "guest_to_neighbours_A": {"Cu": [2.53, 2.58, 2.63, 2.64, 2.69, 2.7, 2.7, 2.71, 2.71, 2.81, 2.82, 2.82, 2.82]}, "guest_Voronoi_volume_A3": 13.7, "largest_move_of_the_host_A": 0.21, "guest_Bader_charge_e": 1.22, "segregation_energy_eV": -0.65}}, {"form": "in place of Cu, 1.6 Å from the plane", "such_places_per_nm2": 6.14, "r²SCAN": {"site_without_the_guest": {"neighbours": "11 Cu at a mean 2.56 Å", "Voronoi_volume_A3": 12.3}, "guest_off_that_site_A": 0.34, "guest_to_neighbours_A": {"Cu": [2.53, 2.6, 2.62, 2.67, 2.67, 2.7, 2.72, 2.72, 2.73, 2.81, 2.9, 2.9, 2.91]}, "guest_Voronoi_volume_A3": 13.9, "largest_move_of_the_host_A": 0.47, "guest_Bader_charge_e": 1.21, "segregation_energy_eV": -0.59}}, {"form": "on a site of Cu, whose atom it has pushed into a hole, 1.6 Å from the plane", "such_places_per_nm2": 6.14, "r²SCAN": {"site_without_the_guest": {"neighbours": "11 Cu at a mean 2.56 Å", "Voronoi_volume_A3": 12.3}, "guest_to_neighbours_A": {"Cu": [2.56, 2.57, 2.58, 2.63, 2.64, 2.65, 2.65, 2.66, 2.83, 2.87, 2.87, 2.95, 3.02]}, "guest_Voronoi_volume_A3": 14.0, "largest_move_of_the_host_but_for_the_pushed_atom_A": 1.1, "guest_Bader_charge_e": 1.24, "segregation_energy_eV": -0.41}}, {"form": "in place of Cu, 3.1 Å from the plane", "such_places_per_nm2": 6.14, "r²SCAN": {"site_without_the_guest": {"neighbours": "11 Cu at a mean 2.53 Å", "Voronoi_volume_A3": 11.9}, "guest_to_neighbours_A": {"Cu": [2.55, 2.56, 2.57, 2.57, 2.62, 2.63, 2.64, 2.66, 2.7, 2.75, 2.76, 2.9, 3.08]}, "guest_Voronoi_volume_A3": 13.2, "largest_move_of_the_host_A": 0.26, "guest_Bader_charge_e": 1.2, "segregation_energy_eV": -0.38}}, {"form": "in place of Cu, 2.4 Å from the plane", "such_places_per_nm2": 6.14, "r²SCAN": {"site_without_the_guest": {"neighbours": "11 Cu at a mean 2.53 Å", "Voronoi_volume_A3": 11.9}, "guest_to_neighbours_A": {"Cu": [2.53, 2.55, 2.56, 2.57, 2.61, 2.65, 2.67, 2.67, 2.67, 2.67, 2.68, 2.92, 2.95]}, "guest_Voronoi_volume_A3": 13.0, "largest_move_of_the_host_A": 0.2, "guest_Bader_charge_e": 1.21, "segregation_energy_eV": -0.33}}, {"form": "in place of Cu, 3.5 Å from the plane (the tightest site)", "such_places_per_nm2": 6.14, "r²SCAN": {"site_without_the_guest": {"neighbours": "12 Cu at a mean 2.52 Å", "Voronoi_volume_A3": 11.3}, "guest_to_neighbours_A": {"Cu": [2.51, 2.57, 2.57, 2.58, 2.58, 2.58, 2.58, 2.59, 2.6, 2.61, 2.64, 2.66]}, "guest_Voronoi_volume_A3": 12.3, "largest_move_of_the_host_A": 0.13, "guest_Bader_charge_e": 1.17, "segregation_energy_eV": -0.06}}], "lowest_form": {"segregation_energy_eV": {"r²SCAN": -0.81, "PBEsol": -0.82, "RPBE": -0.57}, "agreement": "The methods agree on the sign. In r²SCAN, PBEsol and RPBE the boundary binds the guest. They span 0.25 eV, or 30% of the largest."}, "cohesion": {"method": "The cell is parted at the weakest cut that was found for the clean boundary (others may be as weak) by 13 Å of vacuum, with a dipole correction, and relaxed. The change in the work of separation is the guest's energy on the faces less that in its lowest form at the boundary (Rice and Wang's measure), so a positive one strengthens it and a negative one embrittles it. This is ideal brittle parting, with no plasticity, and it matters only as far as the guest gathers there. r²SCAN relaxed 4 of the potential's forms on the faces.", "lab_check": "This sort passed its lab check, of the sign of a guest's effect on cohesion in metals. Most of those measurements are loose, and the size of the change is unchecked.", "with_the_guest_in_its_lowest_form_on_or_just_under_either_face": {"form": "in place of Cu, 2.2 Å beneath the outermost plane of a face", "r²SCAN": {"site_without_the_guest": {"neighbours": "12 Cu at a mean 2.52 Å", "Voronoi_volume_A3": 11.3}, "guest_to_neighbours_A": {"Cu": [2.45, 2.57, 2.59, 2.59, 2.59, 2.6, 2.6, 2.61, 2.62, 2.63, 2.64, 2.66]}, "guest_Voronoi_volume_A3": 12.3, "largest_move_of_the_host_A": 0.21, "guest_Bader_charge_e": 1.2, "change_in_work_function_eV": -0.1, "segregation_energy_eV": -0.48}, "change_in_work_of_separation_eV_per_guest": {"r²SCAN": 0.32, "PBEsol": 0.36, "RPBE": 0.14}, "at_this_coverage": {"r²SCAN": {"J_m2": 0.05, "percent_of_the_clean_work": 1.9}}, "agreement": "The methods agree on the sign. In r²SCAN, PBEsol and RPBE it raises the work of separation of the boundary. They span 0.22 eV, or 61% of the largest."}, "with_the_guest_left_where_that_cut_finds_it": {"form": "in place of Cu, 0.8 Å beneath the outermost plane of a face, though open to the vacuum", "r²SCAN": {"site_without_the_guest": {"neighbours": "9 Cu at a mean 2.51 Å"}, "guest_to_neighbours_A": {"Cu": [2.54, 2.55, 2.56, 2.56, 2.57, 2.6, 2.62, 2.63, 2.64]}, "largest_move_of_the_host_A": 0.12, "guest_Bader_charge_e": 1.09, "change_in_work_function_eV": 0.03, "segregation_energy_eV": 0.33}, "change_in_work_of_separation_eV_per_guest": {"r²SCAN": 1.14, "PBEsol": 1.17, "RPBE": 1.07}, "at_this_coverage": {"r²SCAN": {"J_m2": 0.19, "percent_of_the_clean_work": 6.6}}, "agreement": "The methods agree on the sign. In r²SCAN, PBEsol and RPBE it raises the work of this parting, which isn't the easiest. They span 0.10 eV, or 9% of the largest."}}, "structure": {"about": "The lowest form at the boundary, relaxed in r²SCAN, in Å, from the guest outwards. The boundary is normal to z.", "cell": [[8.258, 5.263, 0.0], [-2.064, 10.526, 0.0], [0.0, 0.0, 24.396]], "atoms": "Ta 0.00 0.00 0.00; Cu -2.31 -1.12 0.00; Cu -0.24 -2.60 -0.01; Cu -0.27 2.25 1.35; Cu -0.26 2.25 -1.35; Cu -2.28 1.38 0.00; Cu 1.91 0.88 1.65; Cu 1.91 0.89 -1.65; Cu 1.86 -1.55 -1.17; Cu 1.86 -1.56 1.17; Cu -0.26 -1.95 2.36; Cu -0.25 -1.94 -2.37; Cu -0.16 0.47 3.04; Cu -0.16 0.47 -3.05; Cu -2.25 -0.47 -2.18; Cu -2.26 -0.47 2.18; Cu 1.81 2.73 0.00; Cu -2.30 1.89 2.76; Cu -2.29 1.89 -2.77; Cu 1.84 -0.93 3.52; Cu 1.85 -0.93 -3.52; Cu -2.32 -3.10 -1.35; Cu -2.33 -3.12 1.34; Cu 4.00 -1.05 0.00; Cu 3.93 1.38 -0.01; Cu -0.17 4.25 0.00; Cu 1.88 -3.88 -0.01; Cu 1.79 3.31 2.42; Cu 1.79 3.32 -2.42; Cu 3.92 -0.47 2.22; Cu -2.31 3.72 -1.17; Cu -2.32 3.72 1.17; Cu 3.94 -0.47 -2.21; Cu -4.29 0.86 -1.60; Cu -4.30 0.85 1.58; Cu -0.17 -4.41 -1.64; Cu -0.17 -4.42 1.63; Cu 1.84 -3.39 2.77; Cu 1.85 -3.38 -2.77; Cu -0.23 2.88 3.83; Cu -0.23 2.89 -3.83; Cu 1.86 1.49 4.17; Cu 1.86 1.50 -4.17; Cu -2.27 -2.36 -3.81; Cu -2.28 -2.37 3.80; Cu -0.22 -1.35 4.86; Cu -0.21 -1.34 -4.86; Cu -2.26 0.08 4.55; Cu -2.25 0.08 -4.56; Cu 3.89 -3.09 1.32; Cu 3.90 -3.08 -1.33; Cu -4.36 2.76 0.00; Cu 3.92 1.89 2.79; Cu 3.92 1.89 -2.79; Cu -0.22 4.78 2.23; Cu -0.21 4.79 -2.23; Cu 3.84 3.69 1.17; Cu 3.84 3.70 -1.18; Cu -0.21 -3.77 4.14; Cu -0.21 -3.77 -4.15; Cu -2.00 -5.24 -0.02; Cu -4.34 -0.93 -3.52; Cu -4.35 -0.93 3.51; Cu 2.10 5.27 -0.03; Cu -0.20 1.08 5.57; Cu -0.19 1.08 -5.58; Cu 3.90 -2.38 3.80; Cu 3.90 -2.38 -3.81; Cu 3.93 0.08 4.57; Cu -2.29 4.32 3.52; Cu -2.28 4.33 -3.53; Cu 3.93 0.08 -4.57; Cu -2.24 -4.80 -3.10; Cu -2.24 -4.81 3.10; Cu -4.34 1.48 4.14; Cu -4.33 1.49 -4.15; Cu 1.84 -2.77 5.21; Cu 1.85 -2.76 -5.22; Cu -2.29 2.49 5.22; Cu -2.28 2.49 -5.22; Cu 1.86 -0.33 5.94; Cu 1.86 -0.32 -5.94; Cu 1.85 3.92 4.88; Cu 1.85 3.92 -4.88; Cu 1.89 5.72 3.08; Cu 1.90 5.72 -3.08; Cu -2.27 -1.76 6.26; Cu -2.27 -1.76 -6.27; Cu 3.92 2.50 5.22; Cu 3.92 2.50 -5.23; Cu -0.20 5.34 4.58; Cu -0.19 5.35 -4.58; Cu -0.21 3.50 6.27; Cu -0.21 3.50 -6.28; Cu 1.85 2.09 6.64; Cu 1.85 2.10 -6.64; Cu -2.26 -4.18 5.57; Cu -2.26 -4.17 -5.58; Cu -0.22 -3.17 6.63; Cu -4.33 -0.32 5.94; Cu -0.21 -3.16 -6.64; Cu -4.32 -0.32 -5.94; Cu -2.26 0.68 6.98; Cu -0.19 -0.74 7.33; Cu -2.26 0.68 -6.99; Cu -0.19 -0.73 -7.34; Cu 3.92 -1.77 6.27; Cu 3.92 -1.76 -6.27; Cu -2.33 -7.21 -2.40; Cu -2.34 -7.22 2.39; Cu 3.93 0.68 6.99; Cu 3.94 0.68 -6.99; Cu 1.85 -2.17 7.64; Cu 1.85 -2.17 -7.64; Cu -0.21 -5.59 5.94; Cu -0.20 -5.59 -5.94; Cu -4.35 2.09 6.63; Cu -4.34 2.10 -6.64; Cu -0.21 1.69 8.07; Cu -0.20 1.69 -8.07; Cu -2.28 -6.62 -4.87; Cu -2.29 -6.62 4.87; Cu -2.29 3.09 7.64; Cu -2.28 3.09 -7.64; Cu 1.87 -4.58 6.99; Cu 1.87 -4.58 -6.99; Cu 1.88 0.29 8.39; Cu 1.88 0.30 -8.40; Cu 1.87 6.35 5.57; Cu 1.87 6.35 -5.58; Cu 1.87 4.53 7.34; Cu 1.88 4.53 -7.34; Cu -2.25 -1.16 8.68; Cu -2.25 -1.15 -8.69; Cu -2.27 -3.57 8.06; Cu -2.27 -3.57 -8.07; Cu 3.91 3.10 7.64; Cu 3.91 3.10 -7.64; Cu -4.31 0.30 8.39; Cu -4.31 0.30 -8.40; Cu -0.24 -2.55 9.13; Cu -0.24 -2.55 -9.13; Cu 3.94 -1.16 8.68; Cu -0.19 4.11 8.68; Cu 3.94 -1.15 -8.69; Cu -0.19 4.11 -8.69; Cu 1.82 2.72 9.13; Cu 1.83 2.72 -9.14; Cu -2.26 -6.00 7.34; Cu -2.26 -6.00 -7.34; Cu -0.19 -4.97 8.39; Cu -0.19 -4.96 -8.40; Cu -2.26 1.29 9.44; Cu -2.26 1.30 -9.45; Cu -0.15 -0.14 9.81; Cu -0.15 -0.14 -9.81; Cu 1.86 -1.60 9.99; Cu 1.86 -1.60 -9.99; Cu 3.94 1.30 9.45; Cu 3.94 1.30 -9.45; Cu 1.87 -3.97 9.45; Cu 1.87 -3.96 -9.45; Cu -4.37 2.72 9.13; Cu -4.37 2.72 -9.13; Cu 1.86 6.95 8.07; Cu 1.86 6.95 -8.07; Cu -0.25 2.31 10.60; Cu -0.25 2.31 -10.61; Cu -2.27 3.66 9.98; Cu -2.27 3.66 -9.99; Cu -4.33 -1.60 -9.99; Cu 1.89 0.99 10.88; Cu 1.89 0.99 -10.88; Cu 1.91 5.12 9.81; Cu 1.91 5.12 -9.81; Cu -2.31 -2.96 10.60; Cu -2.31 -2.96 -10.61; Cu -2.25 -0.54 11.03; Cu -2.25 -0.54 -11.03; Cu 3.93 3.66 9.98; Cu -2.22 -5.40 9.81; Cu -2.22 -5.40 -9.81; Cu 3.88 -2.96 10.60; Cu 3.88 -2.96 -10.61; Cu -0.18 -4.27 10.88; Cu -0.18 -4.27 -10.88; Cu 3.94 -0.54 11.03; Cu 3.94 -0.54 -11.03; Cu -4.31 0.99 10.88; Cu -4.31 0.99 -10.88; Cu -0.19 4.72 11.03; Cu -0.19 4.72 -11.03; Cu -0.22 0.42 12.20; Cu 1.78 -1.04 12.20; Cu -0.47 -2.11 12.20; Cu -2.30 1.80 12.20; Cu 1.59 3.16 12.20; Cu 1.83 -3.46 12.20; Cu 3.90 1.80 12.20; Cu -4.41 -1.04 12.20; Cu -2.35 4.23 12.20; Cu -2.28 -4.85 12.20; Cu 1.85 5.68 12.20; Cu -2.54 -7.37 12.20"}, "run_times": ["relaxations with the learned potential PET-MAD, which propose the guest's sites, 3 runs (108 to 204 atoms): 107 to 274 s each on 16 vCPUs (AMD EPYC, Intel Xeon).", "r²SCAN relaxation, 4 runs (108 to 109 atoms): 95 to 391 s each on 8 vCPUs (AMD EPYC).", "r²SCAN single point, with a search for lower electronic states, in the DFT code, 2 runs (108 atoms): 354 to 634 s each on 16 vCPUs (AMD EPYC).", "PBEsol stresses of the perfect crystal, for its lattice, in the DFT code (1 atoms): 4 s on 16 vCPUs (AMD EPYC).", "PBEsol single point, with a search for lower electronic states, in the DFT code, 2 runs (108 atoms): 319 to 618 s each on 8 vCPUs (AMD EPYC).", "RPBE stresses of the perfect crystal, for its lattice, in the DFT code (1 atoms): 5 s on 16 vCPUs (AMD EPYC).", "RPBE single point, with a search for lower electronic states, in the DFT code, 2 runs (108 atoms): 466 to 627 s each on 8 vCPUs (AMD EPYC).", "r²SCAN relaxation, 11 runs (204 to 205 atoms): 140 to 986 s each on 16 vCPUs (AMD EPYC, Intel Xeon, Intel Xeon Platinum 8488C).", "r²SCAN single point, with a search for lower electronic states, in the DFT code (204 atoms): 604 s on 32 vCPUs (AMD EPYC).", "r²SCAN relaxation, 6 runs (204 atoms): 15 to 47 s each on one H100.", "r²SCAN single point, with a search for lower electronic states, in the DFT code, 9 runs (204 to 205 atoms): 40 to 64 s each on one H100.", "PBEsol single point, with a search for lower electronic states, in the DFT code, 3 runs (204 atoms): 32 to 41 s each on one H100.", "PBEsol single point, with a search for lower electronic states, in the DFT code, 2 runs (204 atoms): 27 to 35 s each on one H200.", "RPBE single point, with a search for lower electronic states, in the DFT code, 3 runs (204 atoms): 35 to 46 s each on one H100.", "RPBE single point, with a search for lower electronic states, in the DFT code, 2 runs (204 atoms): 30 to 37 s each on one H200.", "r²SCAN single point, with a search for lower electronic states, in the DFT code (204 atoms): 66 s on one H200."]}